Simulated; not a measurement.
{"series": "Defects on a site of O in monoclinic ZrO2, at the charge 0", "what_changes": "the guest", "about": "These values are gathered from the members' own records, and the series may have further members that aren't given here. A pair of members is compared in the methods that have both. The methods disagree on it if two put it in opposite orders, each by more than any stated margin, and it's otherwise too close to tell if one is within that margin. Signs are counted likewise. A percentage is null where the mean size is within the margin. Agreement between methods doesn't show that they're right.", "quantities": [{"quantity": "the relaxation volume, in Å³", "methods_and_checks": ["Plane-wave PAW DFT, from supercells' stresses, with each method on its own lattice. Against measurements, and as a share of their mean size, HSE06 missed the volumes of 12 dopants in Si, Ge, GaAs and diamond by 20% on average, the pressure shifts of 16 levels in Si, Ge, GaAs and InP by 19%, and the traceless dipoles of 6 defects in Si and diamond by 26%, with every clear sign right. Most of those levels' shifts are largely the band's own. No other host was checked, and so no oxide or nitride."], "members": [{"member": "Cl on a site of O", "HSE06": 6.0, "DD-r²SCAN": 4.4, "r²SCAN": 4.3}, {"member": "F on a site of O", "HSE06": 2.0, "DD-r²SCAN": 2.9, "HSEsol": 2.6}, {"member": "S on a site of O", "HSE06": 3.6, "DD-r²SCAN": 1.1, "r²SCAN": 1.5, "HSEsol": 0.8}, {"member": "Se on a site of O", "HSE06": 6.2, "DD-r²SCAN": 3.9, "r²SCAN": 4.4}, {"member": "Te on a site of O", "HSE06": 12.9, "DD-r²SCAN": 11.2, "r²SCAN": 11.8}, {"member": "a vacancy of O", "HSE06": -0.7, "DD-r²SCAN": -1.1, "r²SCAN": -1.1}], "agreement": {"margin": 0.7, "all methods": {"on_each_member's_sign": {"agree": 5, "disagree": 0, "too_close_to_tell": 1}, "on_each_pair's_order": {"agree": 13, "disagree": 1, "too_close_to_tell": 1}}, "DD-r²SCAN against HSE06": {"on_each_member's_sign": {"agree": 5, "disagree": 0, "too_close_to_tell": 1}, "on_each_pair's_order": {"agree": 13, "disagree": 1, "too_close_to_tell": 1}, "mean_difference": -1.27, "mean_absolute_difference_as_percent_of_the_mean_size": 29.9, "mean_absolute_difference_in_changes_between_members_as_percent_of_their_mean_size": 27.5}, "r²SCAN against HSE06": {"on_each_member's_sign": {"agree": 4, "disagree": 0, "too_close_to_tell": 1}, "on_each_pair's_order": {"agree": 9, "disagree": 0, "too_close_to_tell": 1}, "mean_difference": -1.42, "mean_absolute_difference_as_percent_of_the_mean_size": 24.1, "mean_absolute_difference_in_changes_between_members_as_percent_of_their_mean_size": 13.8}, "HSEsol against HSE06": {"on_each_member's_sign": {"agree": 2, "disagree": 0}, "on_each_pair's_order": {"agree": 0, "disagree": 1}, "mean_difference": -1.1, "mean_absolute_difference_as_percent_of_the_mean_size": 60.7, "mean_absolute_difference_in_changes_between_members_as_percent_of_their_mean_size": 212.5}}}]}